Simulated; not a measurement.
{"material": "Ama2 Sr₂SnS₄(100) on P4₂/mnm GeO₂(100)", "family": "junctions of semiconductors and insulators", "design": {"substrate": "GeO2", "film": "Sr2SnS4", "fit": 1}, "method": "One abrupt interface between two stoichiometric slabs in vacuum, at 0 K, with the film strained to the substrate. Indices are on the axes of each space group's standard setting. Each crystal was relaxed beforehand in r²SCAN+rVV10 in VASP. The learned potential PET-MAD ranked its faces and endings, and with D3 chose the arrangement, and but for magnetic metals and some other magnets set the film's thinning and inner displacements and each slab's far face, which DFT holds as they are. r²SCAN+rVV10 in our DFT code (PAW, 480 eV, dipole correction) relaxed up to 6 Å on each side of the interface, and the same atoms of each slab alone, for up to three pairs of endings. The values are those of the pair with the highest work of separation less the cost of its two cuts, which is the potential's less what the bare slabs gain in DFT. Band edges are those of the unstrained bulk crystals in HSE06, plus any spin–orbit shift from r²SCAN in VASP, lined up by the atoms' potentials in each slab's middle, and followed to the interface along any field there.", "check_against_measurements": {"summary": "The valence offsets were compared with published measurements on 103 pairs, whatever face was measured, and the conduction offsets on 40, many of them derived from measured gaps. They were 0.91 and 0.93 eV off (root mean square). Half of the valence offsets were within 0.38 eV, but 19 missed by over 1 eV, and the worst by 3.9 eV. Sorted afterwards, those with a face that is said to be made neutral by a partly filled plane, or with a warning of a field, did no better than predicting no change, and those with a gap of over 6 eV were about 1.2 eV off. The work and the dipole are unchecked. About a fifth of the library was added after this comparison: most of its magnets, ordered alloys and semimetals, every crystal of over 24 atoms, and those with Pr, Nd or a noble gas.", "properties": {"valence offset": {"bar": "missed, with a mean error in a change of 0.92 eV, against a bar of 0.35 and 1.76 for predicting no change", "least_change_taken_as_resolved": "0.95 eV"}, "conduction offset": {"bar": "missed, with a mean error in a change of 0.70 eV, against a bar of 0.35 and 1.42 for predicting no change", "least_change_taken_as_resolved": "0.95 eV"}}}, "warnings": ["Nothing tests how far the two crystals would react in time, or whether this interface could be grown. Other faces, endings or oxygen contents can give very different values."], "caution": "Some of these results are doubtful; see the notes after them.", "substrate": {"formula": "GeO2", "space_group": "P4_2/mnm", "lattice_lengths_A": [4.4, 4.4, 2.875], "face": "(100)", "cells_in_the_ending": 1, "outer_planes_before_relaxing": "O, Ge at 0.9 Å, O at 1.7 Å, O at 2.2 Å", "on_the_relaxed_bare_face": "each element's outermost atom lies at a depth of 0.0 Å for O and 1.0 Å for Ge", "hse06_gap_eV": 3.75, "r2scan_rvv10_gap_without_spin_orbit_coupling_eV": 2.51, "spin_orbit_coupling_included": true, "bare_ionisation_energy_eV": 9.57, "bare_electron_affinity_eV": 5.82}, "film": {"formula": "Sr2SnS4", "space_group": "Ama2", "lattice_lengths_A": [9.994, 10.327, 7.275], "face": "(100)", "cells_in_the_ending": 2, "outer_planes_before_relaxing": "Sr, S₂ at 0.5 Å, Sr₂Sn₂S₄ at 2.5 Å", "on_the_relaxed_bare_face": "each element's outermost atom lies at a depth of 0.0 Å for Sr, 0.2 Å for S and 2.0 Å for Sn", "note": "The lattice lengths are the unstrained crystal's, and the bare levels the strained film's.", "hse06_gap_eV": 3.59, "r2scan_rvv10_gap_without_spin_orbit_coupling_eV": 3.03, "spin_orbit_coupling_included": true, "bare_ionisation_energy_eV": 5.49, "bare_electron_affinity_eV": 1.9}, "fit": "2 cells of Sr₂SnS₄(100) on 6 of GeO₂(100), with [001] along [01-2], in 75.9 Å² and 200 atoms; the film is strained by +4.5% and −3.3% in the plane and −0.2% along its normal", "values": {"valence_offset_eV": 3.41, "conduction_offset_eV": 3.25, "work_of_separation_J_per_m2": 0.31, "shortest_distance_across_A": 2.62, "interface_dipole_eV": -0.67, "alignment": "staggered (type II), with the lower conduction edge in GeO₂ and the higher valence edge in Sr₂SnS₄"}, "standard_errors": {"valence_offset_eV": 0.2, "conduction_offset_eV": 0.2, "interface_dipole_eV": 0.2}, "definitions": {"valence_offset_eV": "The film's valence edge less the substrate's.", "conduction_offset_eV": "The film's conduction edge less the substrate's.", "work_of_separation_J_per_m2": "The energy to part the interface into two relaxed slabs, with the film still strained.", "shortest_distance_across_A": "The shortest distance between an atom of the substrate and one of the film.", "interface_dipole_eV": "How far joining raises the film's levels against the substrate's, from where a common vacuum level puts them.", "standard_errors": "Rough allowances for tied endings, a field in a slab, charge in r²SCAN's bands or a semimetal's gap on the k-mesh. They aren't statistical, and leave out the method's own error."}, "search": ["the learned potential PET-MAD, with D3's dispersion, relaxed 32 placings, and has a work of separation of 0.42 J/m² for this one", "GeO₂ ends, before relaxing and in one cell of its face, in O, Ge at 0.9 Å, O at 1.7 Å, O at 2.2 Å", "Sr₂SnS₄(100) is made neutral by a partly filled outer plane, and ends, before relaxing and in 2 cells of its face, in Sr, S₂ at 0.5 Å, Sr₂Sn₂S₄ at 2.5 Å"], "other_endings": [], "bonding": "shortest distance across 2.62 Å (Sr–O, the film's atom first); contacts within 1.17 times their covalent radii and 0.7 Å of both atoms' shortest: Sr–O 2.6 per nm² at 2.62–2.64 Å", "structure": {"cell_A": [[5.751, 4.4, 0.0], [-5.751, 8.799, 0.0], [0.0, 0.0, 51.84]], "symbols": "O Ge O O Ge O O Ge O O Ge O O Ge O O Ge O O Ge O O Ge O O Ge O O Ge O O Ge O O Ge O O Ge O O Ge O O Ge O O Ge O O Ge O O Ge O O Ge O O Ge O O Ge O O Ge O O Ge O O Ge O O Ge O O Ge O O Ge O O Ge O O Ge O O Ge O O Ge O O Ge O O Ge O O Ge O O Ge O O Ge O O Ge O O Ge O O Ge O O Ge O O Ge O O Ge O O Ge O O Ge O O Ge O O Ge O O Ge O O Ge O Sr S S Sr Sn S S Sr Sn S S S S Sr Sr S S Sr Sn S S Sr Sn S S S S Sr Sr S S Sr Sn S S Sr Sn S S S S Sr Sr S S Sr Sn S S Sr Sn S S S S Sr", "substrate_atoms": 144, "positions_from_the_learned_potential_A": [[-2.88, 6.0, 6.51], [-1.44, 6.52, 7.48], [-2.88, 7.6, 8.25], [-1.44, 5.32, 8.87], [-2.88, 4.4, 9.68], [-1.44, 7.94, 10.53], [-2.88, 5.74, 11.03], [-1.44, 6.6, 11.88], [-2.88, 7.46, 12.74], [-1.44, 5.26, 13.23], [2.88, 8.8, 14.08], [-1.44, 7.94, 14.94], [-2.88, 5.74, 15.43], [-1.44, 6.6, 16.28], [-2.88, 7.46, 17.14], [-1.44, 5.26, 17.63], [2.88, 8.8, 18.48], [-1.44, 7.95, 19.36], [-2.87, 5.74, 19.86], [-1.44, 6.6, 20.69], [-2.88, 7.52, 21.54], [-1.44, 5.41, 22.14], [2.88, 8.72, 22.91], [-1.44, 8.25, 23.9], [-2.88, 10.4, 6.51], [-1.44, 10.92, 7.48], [2.88, 3.2, 8.25], [-1.44, 9.72, 8.87], [-2.88, 8.8, 9.68], [4.31, 3.54, 10.53], [-2.88, 10.14, 11.03], [-1.44, 11.0, 11.88], [2.88, 3.06, 12.74], [-1.44, 9.65, 13.23], [-2.88, 8.8, 14.08], [4.31, 3.54, 14.94], [-2.88, 10.14, 15.43], [-1.44, 11.0, 16.28], [2.88, 3.06, 17.14], [-1.44, 9.65, 17.63], [-2.88, 8.8, 18.48], [4.31, 3.55, 19.35], [-2.88, 10.15, 19.85], [-1.44, 11.0, 20.67], [2.89, 3.12, 21.52], [-1.44, 9.81, 22.12], [-2.86, 8.74, 22.88], [4.38, 3.84, 23.87], [-0.0, 1.6, 6.51], [1.44, 2.12, 7.48], [0.0, 3.2, 8.25], [-4.31, 9.72, 8.87], [0.0, 0.0, 9.68], [1.44, 3.54, 10.53], [-0.0, 1.34, 11.03], [1.44, 2.2, 11.88], [-0.0, 3.06, 12.74], [-4.31, 9.65, 13.23], [0.0, 0.0, 14.08], [1.44, 3.54, 14.94], [0.0, 1.34, 15.43], [1.44, 2.2, 16.28], [-0.0, 3.06, 17.14], [-4.31, 9.65, 17.63], [0.0, 0.0, 18.48], [1.44, 3.55, 19.35], [-0.0, 1.34, 19.86], [1.44, 2.22, 20.66], [0.0, 3.12, 21.51], [-4.3, 9.81, 22.1], [-5.75, 8.79, 22.78], [1.44, 3.76, 23.85], [-0.0, 6.0, 6.51], [1.44, 6.52, 7.48], [0.0, 7.6, 8.25], [1.44, 5.32, 8.87], [0.0, 4.4, 9.68], [1.44, 7.94, 10.53], [-0.0, 5.74, 11.03], [1.44, 6.6, 11.88], [0.0, 7.46, 12.74], [1.44, 5.26, 13.23], [0.0, 4.4, 14.08], [1.44, 7.94, 14.94], [-0.0, 5.74, 15.43], [1.44, 6.6, 16.28], [0.0, 7.46, 17.14], [1.44, 5.26, 17.63], [0.0, 4.4, 18.48], [1.44, 7.95, 19.35], [0.0, 5.74, 19.86], [1.44, 6.61, 20.69], [-0.0, 7.52, 21.52], [1.44, 5.41, 22.14], [-0.0, 4.32, 22.89], [1.43, 8.19, 23.87], [-0.0, 10.4, 6.51], [1.44, 10.92, 7.48], [0.0, 12.0, 8.25], [1.44, 9.72, 8.87], [0.0, 8.8, 9.68], [-4.31, 7.94, 10.53], [-0.0, 10.14, 11.03], [1.44, 11.0, 11.88], [-0.0, 11.85, 12.74], [1.44, 9.65, 13.23], [0.0, 8.8, 14.08], [-4.31, 7.94, 14.94], [-0.0, 10.14, 15.43], [1.44, 11.0, 16.28], [-0.0, 11.85, 17.14], [1.44, 9.65, 17.63], [0.0, 8.8, 18.48], [-4.31, 7.95, 19.36], [0.0, 10.14, 19.86], [-4.31, 6.6, 20.68], [0.0, 11.92, 21.51], [1.43, 9.81, 22.14], [0.01, 8.72, 22.88], [-4.36, 8.29, 23.89], [2.87, 6.0, 6.51], [4.31, 6.52, 7.48], [2.88, 7.6, 8.25], [4.31, 5.32, 8.87], [2.88, 4.4, 9.68], [-1.44, 3.54, 10.53], [2.88, 5.74, 11.03], [4.31, 6.6, 11.88], [2.88, 7.46, 12.74], [4.31, 5.26, 13.23], [2.88, 4.4, 14.08], [-1.44, 3.54, 14.94], [2.88, 5.74, 15.43], [4.31, 6.6, 16.28], [2.88, 7.46, 17.14], [4.31, 5.26, 17.63], [2.88, 4.4, 18.48], [-1.44, 3.55, 19.35], [2.87, 5.74, 19.86], [-1.44, 2.22, 20.67], [2.88, 7.52, 21.52], [4.3, 5.41, 22.12], [2.86, 4.32, 22.9], [-1.43, 3.79, 23.88], [0.65, 5.37, 45.04], [0.02, 2.53, 44.81], [-0.42, 8.21, 45.33], [1.33, 9.45, 43.26], [4.23, 5.96, 43.26], [-1.52, 5.32, 43.25], [1.96, 6.65, 42.86], [2.05, 1.96, 42.61], [-1.82, 7.7, 43.48], [4.0, 3.66, 43.78], [-4.18, 8.0, 43.56], [-0.48, 1.86, 41.12], [-1.09, 9.0, 41.52], [-0.01, 5.56, 40.79], [-0.16, 12.11, 40.94], [-3.22, 6.1, 40.29], [2.54, 3.9, 40.29], [3.75, 5.93, 38.35], [1.46, 9.59, 38.35], [-0.69, 4.1, 38.35], [1.03, 7.2, 38.35], [-2.0, 8.13, 38.35], [1.46, 2.99, 38.35], [-0.69, 10.7, 38.35], [-4.72, 9.4, 38.35], [-3.22, 6.1, 36.42], [2.53, 3.9, 36.42], [-0.02, 5.6, 35.89], [-0.02, 12.2, 35.89], [-0.65, 2.04, 35.33], [-0.65, 8.64, 35.33], [1.51, 9.24, 33.37], [3.98, 5.63, 33.37], [-1.48, 5.41, 33.37], [1.66, 6.1, 33.37], [1.51, 2.64, 33.37], [-1.77, 7.83, 33.37], [-1.48, 12.01, 33.37], [-4.09, 8.3, 33.37], [-0.62, 2.06, 31.45], [-0.65, 8.64, 31.43], [-0.06, 5.53, 30.77], [-0.07, 12.17, 30.76], [-3.28, 6.08, 30.41], [2.48, 3.87, 30.45], [3.7, 6.13, 28.75], [1.44, 9.58, 28.4], [-0.64, 4.19, 28.21], [0.99, 7.24, 28.44], [-1.99, 7.99, 28.49], [1.52, 3.16, 28.32], [-0.77, 10.6, 28.38], [-4.71, 9.55, 28.33], [-3.27, 6.2, 26.53], [2.95, 4.16, 26.72], [0.0, 12.22, 26.1]], "relaxed_positions_A": [[-2.88, 6.0, 6.51], [-1.44, 6.52, 7.48], [-2.88, 7.6, 8.25], [-1.44, 5.32, 8.87], [-2.88, 4.4, 9.68], [-1.44, 7.94, 10.53], [-2.88, 5.74, 11.03], [-1.44, 6.6, 11.88], [-2.88, 7.46, 12.74], [-1.44, 5.26, 13.23], [2.88, 8.8, 14.08], [-1.44, 7.94, 14.94], [-2.88, 5.74, 15.43], [-1.44, 6.6, 16.28], [-2.88, 7.46, 17.14], [-1.44, 5.26, 17.63], [2.88, 8.8, 18.48], [-1.44, 7.94, 19.34], [-2.88, 5.73, 19.85], [-1.44, 6.58, 20.7], [-2.88, 7.51, 21.53], [-1.44, 5.4, 22.15], [2.87, 8.7, 22.95], [-1.45, 8.24, 23.88], [-2.88, 10.4, 6.51], [-1.44, 10.92, 7.48], [2.88, 3.2, 8.25], [-1.44, 9.72, 8.87], [-2.88, 8.8, 9.68], [4.31, 3.54, 10.53], [-2.88, 10.14, 11.03], [-1.44, 11.0, 11.88], [2.88, 3.06, 12.74], [-1.44, 9.65, 13.23], [-2.88, 8.8, 14.08], [4.31, 3.54, 14.94], [-2.88, 10.14, 15.43], [-1.44, 11.0, 16.28], [2.88, 3.06, 17.14], [-1.44, 9.65, 17.63], [-2.88, 8.8, 18.48], [4.31, 3.54, 19.33], [-2.88, 10.15, 19.82], [-1.44, 11.0, 20.68], [2.88, 3.13, 21.5], [-1.44, 9.79, 22.1], [-2.87, 8.74, 22.88], [4.39, 3.77, 23.79], [-0.0, 1.6, 6.51], [1.44, 2.12, 7.48], [0.0, 3.2, 8.25], [-4.31, 9.72, 8.87], [0.0, 0.0, 9.68], [1.44, 3.54, 10.53], [-0.0, 1.34, 11.03], [1.44, 2.2, 11.88], [0.0, 3.06, 12.74], [-4.31, 9.65, 13.23], [0.0, 0.0, 14.08], [1.44, 3.54, 14.94], [0.0, 1.34, 15.43], [1.44, 2.2, 16.28], [0.0, 3.06, 17.14], [-4.31, 9.65, 17.63], [0.0, 0.0, 18.48], [1.44, 3.55, 19.33], [-0.01, 1.34, 19.84], [1.44, 2.22, 20.66], [-0.01, 3.12, 21.48], [-4.3, 9.8, 22.06], [-5.74, 8.79, 22.75], [1.42, 3.68, 23.81], [-0.0, 6.0, 6.51], [1.44, 6.52, 7.48], [0.0, 7.6, 8.25], [1.44, 5.32, 8.87], [0.0, 4.4, 9.68], [1.44, 7.94, 10.53], [-0.0, 5.74, 11.03], [1.44, 6.6, 11.88], [0.0, 7.46, 12.74], [1.44, 5.26, 13.23], [0.0, 4.4, 14.08], [1.44, 7.94, 14.94], [0.0, 5.74, 15.43], [1.44, 6.6, 16.28], [0.0, 7.46, 17.14], [1.44, 5.26, 17.63], [0.0, 4.4, 18.48], [1.44, 7.94, 19.33], [0.0, 5.73, 19.86], [1.44, 6.59, 20.71], [-0.01, 7.51, 21.5], [1.44, 5.39, 22.14], [-0.01, 4.3, 22.89], [1.41, 8.12, 23.84], [-0.0, 10.4, 6.51], [1.44, 10.92, 7.48], [0.0, 12.0, 8.25], [1.44, 9.72, 8.87], [0.0, 8.8, 9.68], [-4.31, 7.94, 10.53], [-0.0, 10.14, 11.03], [1.44, 11.0, 11.88], [0.0, 11.85, 12.74], [1.44, 9.65, 13.23], [0.0, 8.8, 14.08], [-4.31, 7.94, 14.94], [0.0, 10.14, 15.43], [1.44, 11.0, 16.28], [0.0, 11.85, 17.14], [1.44, 9.65, 17.63], [0.0, 8.8, 18.48], [-4.31, 7.94, 19.33], [0.0, 10.14, 19.84], [-4.31, 6.59, 20.69], [0.01, 11.92, 21.47], [1.42, 9.8, 22.15], [0.0, 8.7, 22.89], [-4.36, 8.29, 23.85], [2.87, 6.0, 6.51], [4.31, 6.52, 7.48], [2.88, 7.6, 8.25], [4.31, 5.32, 8.87], [2.88, 4.4, 9.68], [-1.44, 3.54, 10.53], [2.88, 5.74, 11.03], [4.31, 6.6, 11.88], [2.88, 7.46, 12.74], [4.31, 5.26, 13.23], [2.88, 4.4, 14.08], [-1.44, 3.54, 14.94], [2.88, 5.74, 15.43], [4.31, 6.6, 16.28], [2.88, 7.46, 17.14], [4.31, 5.26, 17.63], [2.88, 4.4, 18.48], [-1.44, 3.54, 19.32], [2.87, 5.74, 19.84], [-1.45, 2.22, 20.68], [2.87, 7.53, 21.5], [4.31, 5.41, 22.1], [2.86, 4.29, 22.92], [-1.43, 3.71, 23.84], [0.68, 5.24, 44.82], [0.05, 2.4, 44.58], [-0.39, 8.08, 45.1], [1.36, 9.32, 43.03], [4.26, 5.84, 43.04], [-1.5, 5.19, 43.03], [1.98, 6.53, 42.63], [2.08, 1.83, 42.38], [-1.79, 7.58, 43.25], [4.03, 3.53, 43.56], [-4.15, 7.87, 43.33], [-0.45, 1.74, 40.89], [-1.06, 8.87, 41.29], [0.02, 5.43, 40.57], [-0.13, 11.98, 40.71], [-3.19, 5.98, 40.06], [2.56, 3.78, 40.06], [3.78, 5.81, 38.12], [1.48, 9.46, 38.13], [-0.67, 3.98, 38.13], [1.06, 7.08, 38.13], [-1.97, 8.01, 38.12], [1.48, 2.86, 38.13], [-0.67, 10.58, 38.13], [-4.7, 9.28, 38.13], [-3.19, 5.97, 36.19], [2.56, 3.77, 36.19], [0.01, 5.47, 35.67], [0.01, 12.07, 35.67], [-0.62, 1.91, 35.1], [-0.62, 8.51, 35.1], [1.54, 9.11, 33.14], [4.01, 5.51, 33.14], [-1.45, 5.28, 33.14], [1.69, 5.98, 33.14], [1.54, 2.52, 33.14], [-1.74, 7.71, 33.14], [-1.45, 11.88, 33.14], [-4.06, 8.17, 33.14], [-0.59, 1.95, 31.21], [-0.62, 8.5, 31.19], [-0.03, 5.45, 30.58], [-0.01, 12.08, 30.58], [-3.22, 5.96, 30.11], [2.52, 3.79, 30.19], [3.74, 6.06, 28.56], [1.49, 9.45, 28.13], [-0.61, 4.1, 27.96], [1.02, 7.12, 28.09], [-1.93, 7.88, 28.24], [1.53, 3.09, 28.1], [-0.71, 10.48, 28.17], [-4.63, 9.48, 28.11], [-3.28, 6.11, 26.2], [2.98, 4.09, 26.48], [0.02, 12.15, 26.01]], "largest_force_eV_per_A": 0.121}, "notes_on_the_results": {"warnings": ["The slab of Sr₂SnS₄ carries a field, by which its levels are put 0.31 eV higher at the interface than in its middle. The values are less sure for that.", "Sr₂SnS₄'s bare levels, and so the dipole, are those of its partly filled plane, and may be far from a real surface's. So may the line-up, where the crystals hardly bond.", "In r²SCAN's narrower gaps the two crystals' bands overlap, so charge that passes between them may make the offsets too small."]}, "run_times": ["structure search with the learned potential PET-MAD and D3 (200 atoms): 573 s on 16 vCPUs (Intel Xeon).", "r²SCAN+rVV10 potentials and edges of a bulk crystal in our DFT code, 2 runs (6 to 14 atoms): 4 to 10 s each on 16 vCPUs (AMD EPYC).", "HSE06 band edges of a bulk crystal in our DFT code, 2 runs (6 to 14 atoms): 5 to 14 s each on 16 vCPUs (AMD EPYC).", "r²SCAN+rVV10 relaxation of a slab in our DFT code, 3 runs (56 to 200 atoms): 43 to 1,015 s each on 16 vCPUs (AMD EPYC).", "r²SCAN+rVV10 single point of a slab in our DFT code, 3 runs (56 to 200 atoms): 33 to 259 s each on 16 vCPUs (AMD EPYC, Intel Xeon)."]}